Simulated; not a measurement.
{"series": "Ordered monolayers: R = ethyl; bare rutile SnO₂(110); 3.11 molecules per nm²", "what_changes": "the head", "about": "These values are gathered from the members' own records, and the series may have further members that aren't given here. A pair of members is compared in the methods that have both. The methods disagree on it if two put it in opposite orders, each by more than any stated margin, and it's otherwise too close to tell if one is within that margin. Signs are counted likewise. A percentage is null where the mean size is within the margin. Agreement between methods doesn't show that they're right.", "quantities": [{"quantity": "the energy of the equation, per molecule, in eV", "methods_and_checks": ["Plane-wave PAW DFT in VASP 6.6.1, at 0 K with no vibrations. rev-vdW-DF2 relaxed the structures, and r²SCAN+rVV10, optB88-vdW and BEEF-vdW are single points on those. These calculations missed our marks against measured monolayers, as their changes of work function are off by 69 to 87%, mostly too negative, and their energies are unchecked. A second, harder search of 55 random layers found a packing over 0.1 eV lower for 3 of them, by up to 0.3 eV (16%). It moved their changes of work function, which depend strongly on the packing, by about 0.14 eV (12%) on average, and by up to 1.6 eV."], "members": [{"member": "R–COOH → RCOO* + H*", "rev-vdW-DF2": -2.43, "r²SCAN+rVV10": -2.76, "optB88-vdW": -2.6, "BEEF-vdW": -2.1}, {"member": "R–PO(OH)₂ → RPO₃H* + H*", "note": "A proton has passed between the cell's heads, which hold 0 and 2 acidic H, so the equation gives only their average form.", "rev-vdW-DF2": -3.36, "r²SCAN+rVV10": -3.81, "optB88-vdW": -3.56, "BEEF-vdW": -2.8}], "agreement": {"margin": 0.1, "all methods": {"on_each_member's_sign": {"agree": 2, "disagree": 0}, "on_each_pair's_order": {"agree": 1, "disagree": 0}}, "r²SCAN+rVV10 against rev-vdW-DF2": {"on_each_member's_sign": {"agree": 2, "disagree": 0}, "on_each_pair's_order": {"agree": 1, "disagree": 0}, "mean_difference": -0.39, "mean_absolute_difference_as_percent_of_the_mean_size": 13.5, "mean_absolute_difference_in_changes_between_members_as_percent_of_their_mean_size": 12.9}, "optB88-vdW against rev-vdW-DF2": {"on_each_member's_sign": {"agree": 2, "disagree": 0}, "on_each_pair's_order": {"agree": 1, "disagree": 0}, "mean_difference": -0.185, "mean_absolute_difference_as_percent_of_the_mean_size": 6.4, "mean_absolute_difference_in_changes_between_members_as_percent_of_their_mean_size": 3.2}, "BEEF-vdW against rev-vdW-DF2": {"on_each_member's_sign": {"agree": 2, "disagree": 0}, "on_each_pair's_order": {"agree": 1, "disagree": 0}, "mean_difference": 0.445, "mean_absolute_difference_as_percent_of_the_mean_size": 15.4, "mean_absolute_difference_in_changes_between_members_as_percent_of_their_mean_size": 24.7}}}, {"quantity": "the change of work function, in eV", "methods_and_checks": ["Plane-wave PAW DFT in VASP 6.6.1, at 0 K with no vibrations. rev-vdW-DF2 relaxed the structures, and r²SCAN+rVV10, optB88-vdW and BEEF-vdW are single points on those. These calculations missed our marks against measured monolayers, as their changes of work function are off by 69 to 87%, mostly too negative, and their energies are unchecked. A second, harder search of 55 random layers found a packing over 0.1 eV lower for 3 of them, by up to 0.3 eV (16%). It moved their changes of work function, which depend strongly on the packing, by about 0.14 eV (12%) on average, and by up to 1.6 eV."], "members": [{"member": "R–COOH → RCOO* + H*", "rev-vdW-DF2": -1.95, "r²SCAN+rVV10": -2.01, "optB88-vdW": -1.95, "BEEF-vdW": -1.87}, {"member": "R–PO(OH)₂ → RPO₃H* + H*", "note": "A proton has passed between the cell's heads, which hold 0 and 2 acidic H, so the equation gives only their average form.", "rev-vdW-DF2": -1.56, "r²SCAN+rVV10": -1.6, "optB88-vdW": -1.56, "BEEF-vdW": -1.5}], "agreement": {"margin": 0.3, "all methods": {"on_each_member's_sign": {"agree": 2, "disagree": 0}, "on_each_pair's_order": {"agree": 1, "disagree": 0}}, "r²SCAN+rVV10 against rev-vdW-DF2": {"on_each_member's_sign": {"agree": 2, "disagree": 0}, "on_each_pair's_order": {"agree": 1, "disagree": 0}, "mean_difference": -0.05, "mean_absolute_difference_as_percent_of_the_mean_size": 2.8, "mean_absolute_difference_in_changes_between_members_as_percent_of_their_mean_size": 5.1}, "optB88-vdW against rev-vdW-DF2": {"on_each_member's_sign": {"agree": 2, "disagree": 0}, "on_each_pair's_order": {"agree": 1, "disagree": 0}, "mean_difference": 0.0, "mean_absolute_difference_as_percent_of_the_mean_size": 0.0, "mean_absolute_difference_in_changes_between_members_as_percent_of_their_mean_size": 0.0}, "BEEF-vdW against rev-vdW-DF2": {"on_each_member's_sign": {"agree": 2, "disagree": 0}, "on_each_pair's_order": {"agree": 1, "disagree": 0}, "mean_difference": 0.07, "mean_absolute_difference_as_percent_of_the_mean_size": 4.0, "mean_absolute_difference_in_changes_between_members_as_percent_of_their_mean_size": 5.1}}}]}